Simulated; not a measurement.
{"formula": "Y3Ni2Rh2Si4", "space_group": "Immm", "property": "orbital make-up of the electronic states", "method": {"name": "r²SCAN, with Löwdin's projections of the states", "program": "our DFT code", "known_error": "In our tests on 61 crystals, our DFT code and VASP agreed within 0.05 eV on a centre and 1 point on a share nine times in ten, but another choice of orbitals often changes a share by 10 to 60% of itself, and typically moves a centre by 0.1 eV, or by 0.3 for an early metal's d and 0.7 for a metal's p."}, "notes": ["Our DFT code projects the states on free atoms' orbitals, made orthogonal by Löwdin's method, and our own script averages over energy, so counts and shares are approximate.", "A shell's centre is the mean energy of the middle 80% of its filled states, over all its element's atoms, and its marks are the means around their 10% and 90% points. Its count includes its share of the bonds, so a formally empty shell has one too.", "Energies are from the Fermi level, and states are counted down to −12 eV, or −17 for Y 4d and Si 3p. A shell may have gaps between its marks, so its centre is a mean and needn't be a level. Weight in a distant band can pull a mark far out, and the centre too.", "Densities of states are of both spins, and are converged to about 5%, except beside narrow peaks and in dips. Those at the Fermi level are averaged over about 0.1 eV, so beside a steep edge they take in its tail.", "The rest of the states lies in shells that aren't named, such as most elements' outer s, or in no orbital, as between the atoms. Most metals' empty p shells aren't projected on, so their neighbours' counts and shares take in part of that weight.", "The d shell of Y is wide enough to take in part of the neighbours' states, so its weight in the filled states and at the Fermi level can be too high."], "structure": {"cell": {"a": 4.022, "b": 4.036, "c": 23.309}, "sites": [["Y", "2a", 0, 0, 0], ["Y", "4j", 0.5, 0, 0.3561], ["Ni", "4j", 0.5, 0, 0.0971], ["Rh", "4i", 0, 0, 0.2492], ["Si", "4i", 0, 0, 0.4486], ["Si", "4j", 0.5, 0, 0.1942]], "relaxed_in": "r²SCAN", "starting_structure": "a guess, made by putting other elements into another crystal's structure, and relaxing or resizing it with learned potentials"}, "values": {"filled_shells": {"Y 4d": {"electrons_per_atom": 2.1, "centre_eV": -2.57, "lower_mark_eV": -7.2, "upper_mark_eV": -0.3}, "Ni 3d": {"electrons_per_atom": 8.9, "centre_eV": -2.0, "lower_mark_eV": -3.2, "upper_mark_eV": -1.0}, "Rh 4d": {"electrons_per_atom": 8.4, "centre_eV": -3.3, "lower_mark_eV": -5.5, "upper_mark_eV": -1.6}, "Si 3p": {"electrons_per_atom": 3.0, "centre_eV": -3.23, "lower_mark_eV": -5.6, "upper_mark_eV": -0.7}}, "states_at_the_fermi_level_per_eV_per_atom": 0.42, "mean_states_per_eV_per_atom_in_ranges_from_the_fermi_level": {"−1.5 to 0 eV": 0.67, "−0.3 to 0 eV": 0.52, "0 to 0.3 eV": 0.4, "0 to 1.5 eV": 0.46}, "shares_at_the_fermi_level_percent": {"Y 4d": 38, "Si 3p": 25, "Ni 3d": 18, "Rh 4d": 10, "the rest": 10}, "states_at_the_fermi_level_per_eV_per_atom_of_its_element": {"Y 4d": 0.59, "Ni 3d": 0.41, "Rh 4d": 0.22, "Si 3p": 0.29}}, "ground_state": {"method": "r²SCAN", "program": "our DFT code", "energy_above_hull_meV_per_atom": 0, "magnetic_order": "none"}, "notes_on_the_results": {"notes": ["Within 1.5 eV of the Fermi level the density of states, per eV and atom and averaged over about 0.1 eV, is highest (1.05) at −1.45 eV. Within 1.5 eV of the Fermi level it is lowest (0.28) at +1.45 eV."]}, "run_times": {"this_property": ["Our DFT code, r²SCAN single point with density of states (11 atoms, 9×9×9 k-mesh, 17×17×17 k-mesh for the density of states): 61 s on 16 vCPUs (AMD EPYC)."]}}